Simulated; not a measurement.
{"material": "I4/mcm W₅Si₃(110) on P-3m1 SnSe₂(0001)", "family": "metals on semiconductors and insulators", "design": {"substrate": "SnSe2", "film": "W5Si3", "fit": 1}, "method": "One abrupt interface between two stoichiometric slabs in vacuum, at 0 K, with the film strained to the substrate. Indices are on the axes of each space group's standard setting. Each crystal was relaxed beforehand in r²SCAN+rVV10 in VASP. The learned potential PET-MAD ranked its faces and endings, and with D3 chose the arrangement, and but for magnetic metals and some other magnets set the film's thinning and inner displacements and each slab's far face, which DFT holds as they are. r²SCAN+rVV10 in our DFT code (PAW, 480 eV, dipole correction) relaxed up to 6 Å on each side of the interface, and the same atoms of each slab alone, for up to three pairs of endings. The values are those of the pair with the highest work of separation less the cost of its two cuts, which is the potential's less what the bare slabs gain in DFT. Band edges are those of the unstrained bulk crystals in HSE06, plus any spin–orbit shift from r²SCAN in VASP, lined up by the atoms' potentials in each slab's middle, and followed to the interface along any field there.", "check_against_measurements": {"summary": "The barriers were compared with published measurements on 249 pairs, whatever face was measured and with a pair's two barriers related by its measured gap, and were 0.45 eV off for electrons and 0.53 for holes (root mean square), with the largest misses on wide gaps. Their differences between two substrates under one metal beat predicting none, though for electrons only narrowly without the gaps of over 5 eV, but those between two metals on one substrate didn't: they were 0.44 eV off against 0.38, though 70% of those measured at 0.2 eV or more had the right sign. The works were compared with those of 62 pairs, mostly from liquid drops on ceramics or glass and then raised by 28% (the median by which the solid metals' calculated surface energies exceed their liquids' measured surface tensions), and were 0.76 J/m² too high on average, most of all on nitrides, SiC and diamond, and their differences were worse than predicting none (1.04 against 0.54 J/m²). The dipole is unchecked. Where two metals' barriers were calculated to differ by 0.65 eV or more, the measured difference was typically a third of that, so a ranking of metals is the calculation's, and may not hold in real contacts. The 25 electron barriers that were calculated at 0.6 eV or less, with 1.5 eV or more for holes, were 0.5 eV too low on average. About a fifth of the library was added after this comparison: most of its magnets, ordered alloys and semimetals, every crystal of over 24 atoms, and those with Pr, Nd or a noble gas. Eleven electron barriers with those metals, seven of them Cr's, were then 0.77 eV off, or 0.43 without Cr on BN, which was 2.2 eV too low. Three more were stopped unfinished.", "properties": {"electron barrier": {"bar": "missed, with an error in a change of substrate of 0.63 eV, against a bar of 0.40 and 1.31 for predicting no change", "least_change_taken_as_resolved": "0.65 eV"}, "hole barrier": {"bar": "missed, with an error in a change of substrate of 0.80 eV, against a bar of 0.40 and 1.71 for predicting no change", "least_change_taken_as_resolved": "0.8 eV"}}, "failed": {"a barrier's change between two metals on one substrate": "an error of 0.44 eV, against a bar of 0.40 and 0.38 for predicting no change", "work of separation": "an error in a change of 1.04 J/m², against a bar of 0.45 and 0.54 for predicting no change"}}, "known_limit": "Against measurements of liquid metals on crystals with a gap, this method's works of separation did worse than predicting no change. They are those of ideal, clean faces, and can be many times the measured ones, above all on diamond, SiC and nitrides.", "warnings": ["Nothing tests how far the two crystals would react in time, or whether this interface could be grown. Other faces, endings or oxygen contents can give very different values."], "caution": "Some of these results are doubtful; see the notes after them.", "substrate": {"formula": "SnSe2", "space_group": "P-3m1", "lattice_lengths_A": [3.835, 3.835, 6.22], "face": "(0001)", "cells_in_the_ending": 1, "outer_planes_before_relaxing": "Se, Sn at 1.6 Å", "on_the_relaxed_bare_face": "each element's outermost atom lies at a depth of 0.0 Å for Se and 1.6 Å for Sn", "hse06_gap_eV": 1.27, "r2scan_rvv10_gap_without_spin_orbit_coupling_eV": 0.89, "spin_orbit_coupling_included": true, "bare_ionisation_energy_eV": 6.45, "bare_electron_affinity_eV": 5.18}, "film": {"formula": "W5Si3", "space_group": "I4/mcm", "lattice_lengths_A": [9.595, 9.595, 4.925], "face": "(110)", "cells_in_the_ending": 1, "outer_planes_before_relaxing": "W₂Si, W₂ at 1.0 Å, W₂Si₂ at 2.4 Å", "on_the_relaxed_bare_face": "each element's outermost atom lies at a depth of 0.0 Å for Si and 0.3 Å for W", "note": "The lattice lengths are the unstrained crystal's, and the bare levels the strained film's.", "bare_work_function_eV": 4.7}, "fit": "3 cells of W₅Si₃(110) on 8 of SnSe₂(0001), with [1-1-3] along [5-4-10], in 101.9 Å² and 192 atoms; the film is strained by +3.8% and −2.1% in the plane and −0.3% along its normal", "values": {"electron_barrier_eV": 0.41, "hole_barrier_eV": 0.86, "work_of_separation_J_per_m2": 2.74, "shortest_distance_across_A": 2.27, "interface_dipole_eV": -0.9}, "standard_errors": {}, "definitions": {"electron_barrier_eV": "The substrate's conduction edge less the Fermi level.", "hole_barrier_eV": "The Fermi level less the substrate's valence edge.", "work_of_separation_J_per_m2": "The energy to part the interface into two relaxed slabs, with the film still strained.", "shortest_distance_across_A": "The shortest distance between an atom of the substrate and one of the film.", "interface_dipole_eV": "How far joining raises the film's levels against the substrate's, from where a common vacuum level puts them."}, "search": ["the learned potential PET-MAD, with D3's dispersion, relaxed 30 placings of 3 pairs of endings, and has a work of separation of 2.85 J/m² for this one", "SnSe₂ ends, before relaxing and in one cell of its face, in Se, Sn at 1.6 Å", "W₅Si₃ ends, before relaxing and in one cell of its face, in W₂Si, W₂ at 1.0 Å, W₂Si₂ at 2.4 Å"], "other_endings": ["in the same DFT with W₅Si₃ ending in Si, W₂Si at 1.0 Å, W₂ at 2.0 Å (the cut goes through a plane of Si₂, and leaves it partly filled, with Si), which ranks 1.53 J/m² behind: electron barrier 0.21 eV, hole barrier 1.06 eV, dipole −0.45 eV and work of separation 1.20 J/m², with a bare work function of 4.95 eV for W₅Si₃ and Si–Se nearest across (its joined cell's furthest atom, of Se, moved 1.34 Å; less sure, for charge in r²SCAN's own bands, a rearranged joined cell and the start of a reaction or of mixing)"], "bonding": "shortest distance across 2.27 Å (Si–Se, the film's atom first); contacts within 1.17 times their covalent radii and 0.7 Å of both atoms' shortest: Si–Se 2.9 per nm² at 2.27–2.45 Å, W–Se 23.6 per nm² at 2.53–2.87 Å", "structure": {"cell_A": [[-1.917, 9.962, 0.0], [-9.586, -3.321, 0.0], [0.0, 0.0, 50.4]], "symbols": "Se Sn Se Se Sn Se Se Sn Se Se Sn Se Se Sn Se Se Sn Se Se Sn Se Se Sn Se Se Sn Se Se Sn Se Se Sn Se Se Sn Se Se Sn Se Se Sn Se Se Sn Se Se Sn Se Se Sn Se Se Sn Se Se Sn Se Se Sn Se Se Sn Se Se Sn Se Se Sn Se Se Sn Se Se Sn Se Se Sn Se Se Sn Se Se Sn Se Se Sn Se Se Sn Se Se Sn Se Se Sn Se Si Si W W Si W W W W Si Si W W Si W W Si Si W W Si W W W W Si Si W W Si W W Si Si W W Si W W W W Si Si W W Si W W Si Si W W Si W W W W Si Si W W Si W W Si Si W W Si W W W W Si Si W W Si W W Si Si W W Si W W W W Si Si W W Si W W", "substrate_atoms": 96, "positions_from_the_learned_potential_A": [[-5.74, 1.11, 6.65], [-7.66, 0.0, 8.22], [-7.66, 2.22, 9.79], [-5.75, 1.11, 12.82], [-7.67, -0.0, 14.4], [-7.67, 2.21, 15.97], [-5.75, 1.11, 19.04], [-7.67, -0.0, 20.62], [-7.67, 2.21, 22.19], [-5.75, 1.12, 25.28], [-7.66, 0.03, 26.83], [-7.7, 2.15, 30.08], [-7.66, 4.43, 6.65], [-9.58, 3.32, 8.22], [-9.58, 5.54, 9.79], [-7.67, 4.43, 12.82], [-9.59, 3.32, 14.4], [-9.59, 5.53, 15.97], [-7.67, 4.43, 19.04], [-9.59, 3.32, 20.62], [-9.59, 5.53, 22.19], [-7.63, 4.37, 24.93], [-9.44, 3.35, 26.7], [-9.48, 5.54, 29.43], [-1.91, 1.11, 6.65], [-3.83, 0.0, 8.22], [-3.83, 2.22, 9.79], [-1.92, 1.11, 12.82], [-3.83, -0.0, 14.4], [-3.83, 2.21, 15.97], [-1.92, 1.11, 19.04], [-3.83, -0.0, 20.62], [-3.83, 2.21, 22.19], [-1.93, 1.1, 25.2], [-3.82, -0.08, 26.7], [-3.77, 2.23, 29.41], [-3.83, 4.43, 6.65], [-5.74, 3.32, 8.22], [-5.75, 5.54, 9.79], [-3.83, 4.43, 12.82], [-5.75, 3.32, 14.4], [-5.75, 5.53, 15.97], [-3.83, 4.43, 19.04], [-5.75, 3.32, 20.62], [-5.75, 5.53, 22.19], [-3.8, 4.43, 25.38], [-5.87, 3.38, 26.76], [-5.36, 5.9, 30.09], [-5.74, 7.75, 6.65], [-7.66, 6.64, 8.22], [-5.75, -1.1, 9.79], [-5.75, 7.75, 12.82], [-7.67, 6.64, 14.4], [-5.75, -1.11, 15.97], [-5.75, 7.75, 19.04], [-7.67, 6.64, 20.62], [-5.75, -1.11, 22.19], [-5.71, 7.77, 25.0], [-7.53, 6.53, 26.53], [-6.17, -1.92, 29.42], [-7.66, -2.21, 6.65], [-9.58, -3.32, 8.22], [-9.58, -1.1, 9.79], [-7.67, -2.21, 12.82], [0.0, 0.0, 14.4], [-9.59, -1.11, 15.97], [-7.67, -2.21, 19.04], [0.0, 0.0, 20.62], [-9.59, -1.11, 22.19], [-7.68, -2.2, 25.32], [-0.04, 0.05, 26.85], [-9.39, -0.65, 30.08], [-9.58, 1.11, 6.65], [-1.91, 3.32, 8.22], [-1.91, 5.54, 9.79], [-9.59, 1.11, 12.82], [-1.92, 3.32, 14.4], [-1.92, 5.53, 15.97], [-9.59, 1.11, 19.04], [-1.92, 3.32, 20.62], [-1.92, 5.53, 22.19], [-9.59, 1.09, 25.24], [-1.86, 3.28, 26.84], [-1.78, 5.65, 29.07], [-1.91, 7.75, 6.65], [-3.83, 6.64, 8.22], [-3.83, 8.86, 9.79], [-1.92, 7.75, 12.82], [-3.83, 6.64, 14.4], [-3.83, 8.86, 15.97], [-1.92, 7.75, 19.04], [-3.83, 6.64, 20.62], [-3.83, 8.86, 22.19], [-1.87, 7.78, 25.33], [-3.9, 6.74, 26.77], [-3.78, 8.76, 30.08], [-5.27, 6.24, 43.75], [-6.55, 4.03, 43.75], [-11.24, 5.26, 42.65], [-8.89, 3.91, 42.66], [-8.79, 6.79, 42.69], [-6.79, 5.65, 41.72], [-8.86, -2.01, 41.71], [-10.7, 3.48, 40.29], [-9.43, 5.69, 40.29], [-2.42, 9.02, 40.33], [-8.13, 3.47, 40.34], [-8.9, -1.99, 38.96], [-6.75, 5.63, 38.96], [-8.79, 6.8, 38.07], [-8.91, 3.92, 37.95], [-11.22, 5.26, 37.95], [-6.55, 4.03, 36.95], [-5.27, 6.25, 36.94], [-8.01, -2.48, 35.93], [-7.63, 6.15, 35.93], [-10.02, 4.66, 35.84], [-8.07, 3.4, 34.96], [-2.5, 9.05, 34.96], [-9.44, 5.67, 33.49], [-10.71, 3.46, 33.66], [-8.8, -2.04, 33.58], [-6.85, 5.68, 33.58], [-2.45, 9.12, 32.23], [-8.03, 3.49, 32.23], [-10.2, 4.35, 31.24], [-7.63, 6.15, 31.26], [-8.01, -2.49, 31.26], [-0.79, 0.71, 43.75], [-3.99, 8.46, 43.75], [-6.76, -0.27, 42.65], [-6.34, 8.33, 42.66], [-4.32, 1.26, 42.69], [-2.32, 0.12, 41.72], [-6.3, 2.42, 41.71], [-6.23, -2.06, 40.29], [-4.95, 0.16, 40.29], [-7.53, 0.17, 40.33], [-5.57, 7.89, 40.34], [-6.34, 2.44, 38.96], [-2.28, 0.09, 38.96], [-4.31, 1.27, 38.07], [-6.35, 8.35, 37.95], [-6.75, -0.28, 37.95], [-3.99, 8.46, 36.95], [-0.8, 0.71, 36.94], [-5.46, 1.94, 35.97], [-3.15, 0.61, 35.96], [-5.64, -1.03, 35.82], [-5.48, 7.85, 34.92], [-7.61, 0.22, 34.92], [-4.95, 0.17, 33.64], [-6.22, -2.03, 33.43], [-6.29, 2.37, 33.64], [-2.37, 0.1, 33.63], [-7.65, 0.27, 32.06], [-5.41, 7.86, 32.06], [-5.42, -0.66, 31.18], [-3.13, 0.63, 31.36], [-5.47, 1.97, 31.37], [-7.82, 1.82, 43.75], [-9.11, -0.4, 43.75], [-4.21, 4.15, 42.65], [-1.86, 2.8, 42.66], [-1.76, 5.68, 42.69], [-9.35, 1.22, 41.72], [-3.75, 6.84, 41.71], [-3.67, 2.37, 40.29], [-2.4, 4.59, 40.29], [-4.98, 4.59, 40.33], [-1.1, 2.36, 40.34], [-3.79, 6.87, 38.96], [-9.31, 1.2, 38.96], [-1.76, 5.69, 38.07], [-1.88, 2.81, 37.95], [-4.19, 4.15, 37.95], [-9.11, -0.39, 36.95], [-7.83, 1.82, 36.94], [-2.92, 6.36, 35.95], [-10.19, 1.7, 35.95], [-3.05, 3.45, 35.85], [-0.99, 2.32, 34.96], [-5.06, 4.67, 34.96], [-2.39, 4.59, 33.63], [-3.66, 2.39, 33.59], [-3.72, 6.8, 33.56], [-9.4, 1.23, 33.56], [-5.09, 4.56, 32.22], [-1.08, 2.24, 32.22], [-3.0, 3.54, 31.21], [-10.17, 1.66, 31.21], [-2.96, 6.36, 31.21]], "relaxed_positions_A": [[-5.74, 1.11, 6.65], [-7.66, 0.0, 8.22], [-7.66, 2.22, 9.79], [-5.75, 1.11, 12.82], [-7.67, 0.0, 14.4], [-7.67, 2.21, 15.97], [-5.75, 1.11, 19.04], [-7.67, 0.0, 20.62], [-7.67, 2.21, 22.19], [-5.74, 1.12, 25.25], [-7.63, 0.03, 26.84], [-7.68, 2.15, 30.13], [-7.66, 4.43, 6.65], [-9.58, 3.32, 8.22], [-9.58, 5.54, 9.79], [-7.67, 4.43, 12.82], [-9.59, 3.32, 14.4], [-9.59, 5.53, 15.97], [-7.67, 4.43, 19.04], [-9.59, 3.32, 20.62], [-9.59, 5.53, 22.19], [-7.64, 4.35, 24.96], [-9.44, 3.35, 26.75], [-9.48, 5.52, 29.53], [-1.91, 1.11, 6.65], [-3.83, 0.0, 8.22], [-3.83, 2.22, 9.79], [-1.92, 1.11, 12.82], [-3.83, 0.0, 14.4], [-3.83, 2.21, 15.97], [-1.92, 1.11, 19.04], [-3.83, 0.0, 20.62], [-3.83, 2.21, 22.19], [-1.93, 1.09, 25.26], [-3.85, -0.11, 26.71], [-3.85, 2.07, 29.46], [-3.83, 4.43, 6.65], [-5.74, 3.32, 8.22], [-5.75, 5.54, 9.79], [-3.83, 4.43, 12.82], [-5.75, 3.32, 14.4], [-5.75, 5.53, 15.97], [-3.83, 4.43, 19.04], [-5.75, 3.32, 20.62], [-5.75, 5.53, 22.19], [-3.78, 4.42, 25.39], [-5.86, 3.37, 26.76], [-5.39, 5.89, 30.11], [-5.74, 7.75, 6.65], [-7.66, 6.64, 8.22], [-5.75, -1.1, 9.79], [-5.75, 7.75, 12.82], [-7.67, 6.64, 14.4], [-5.75, -1.11, 15.97], [-5.75, 7.75, 19.04], [-7.67, 6.64, 20.62], [-5.75, -1.11, 22.19], [-5.72, 7.76, 25.0], [-7.54, 6.51, 26.54], [-6.16, -1.9, 29.49], [-7.66, -2.21, 6.65], [-9.58, -3.32, 8.22], [-9.58, -1.1, 9.79], [-7.67, -2.21, 12.82], [0.0, 0.0, 14.4], [-9.59, -1.11, 15.97], [-7.67, -2.21, 19.04], [0.0, 0.0, 20.62], [-9.59, -1.11, 22.19], [-7.68, -2.21, 25.32], [-0.04, 0.04, 26.88], [-9.38, -0.67, 30.1], [-9.58, 1.11, 6.65], [-1.91, 3.32, 8.22], [-1.91, 5.54, 9.79], [-9.59, 1.11, 12.82], [-1.92, 3.32, 14.4], [-1.92, 5.53, 15.97], [-9.59, 1.11, 19.04], [-1.92, 3.32, 20.62], [-1.92, 5.53, 22.19], [-9.6, 1.07, 25.3], [-1.88, 3.26, 26.9], [-1.81, 5.63, 29.18], [-1.91, 7.75, 6.65], [-3.83, 6.64, 8.22], [-3.83, 8.86, 9.79], [-1.92, 7.75, 12.82], [-3.83, 6.64, 14.4], [-3.83, 8.86, 15.97], [-1.92, 7.75, 19.04], [-3.83, 6.64, 20.62], [-3.83, 8.86, 22.19], [-1.87, 7.77, 25.36], [-3.92, 6.74, 26.78], [-3.79, 8.79, 30.12], [-5.27, 6.26, 43.84], [-6.55, 4.05, 43.83], [-11.24, 5.28, 42.74], [-8.9, 3.93, 42.74], [-8.8, 6.81, 42.77], [-6.8, 5.67, 41.8], [-8.87, -1.99, 41.8], [-10.71, 3.5, 40.38], [-9.43, 5.71, 40.38], [-2.43, 9.04, 40.42], [-8.13, 3.48, 40.42], [-8.9, -1.97, 39.05], [-6.76, 5.65, 39.05], [-8.79, 6.82, 38.16], [-8.91, 3.94, 38.04], [-11.23, 5.28, 38.04], [-6.55, 4.05, 37.03], [-5.27, 6.27, 37.03], [-8.04, -2.47, 35.98], [-7.62, 6.14, 35.98], [-10.03, 4.67, 35.91], [-8.06, 3.44, 35.05], [-2.5, 9.08, 35.05], [-9.44, 5.7, 33.57], [-10.71, 3.49, 33.71], [-8.83, -2.0, 33.62], [-6.83, 5.69, 33.63], [-2.46, 9.12, 32.28], [-8.05, 3.5, 32.28], [-10.22, 4.36, 31.33], [-7.6, 6.19, 31.32], [-8.03, -2.45, 31.32], [-0.8, 0.73, 43.84], [-4.0, 8.48, 43.83], [-6.77, -0.25, 42.74], [-6.34, 8.35, 42.74], [-4.32, 1.27, 42.77], [-2.32, 0.13, 41.8], [-6.31, 2.43, 41.8], [-6.23, -2.04, 40.38], [-4.96, 0.18, 40.38], [-7.54, 0.18, 40.42], [-5.57, 7.91, 40.42], [-6.35, 2.46, 39.05], [-2.28, 0.11, 39.05], [-4.32, 1.28, 38.16], [-6.35, 8.36, 38.04], [-6.75, -0.26, 38.04], [-4.0, 8.48, 37.03], [-0.8, 0.73, 37.03], [-5.47, 1.98, 36.02], [-3.14, 0.63, 36.03], [-5.64, -1.01, 35.91], [-5.49, 7.86, 35.01], [-7.62, 0.24, 35.01], [-4.95, 0.18, 33.74], [-6.23, -2.02, 33.57], [-6.3, 2.39, 33.69], [-2.36, 0.13, 33.69], [-7.66, 0.27, 32.2], [-5.43, 7.85, 32.2], [-5.48, -0.72, 31.33], [-3.17, 0.58, 31.44], [-5.5, 1.93, 31.43], [-7.83, 1.83, 43.84], [-9.11, -0.38, 43.83], [-4.21, 4.17, 42.74], [-1.87, 2.82, 42.74], [-1.77, 5.7, 42.77], [-9.35, 1.24, 41.8], [-3.75, 6.86, 41.8], [-3.68, 2.39, 40.38], [-2.4, 4.6, 40.38], [-4.98, 4.61, 40.42], [-1.1, 2.38, 40.42], [-3.79, 6.89, 39.05], [-9.31, 1.22, 39.05], [-1.76, 5.71, 38.16], [-1.88, 2.83, 38.04], [-4.2, 4.17, 38.04], [-9.11, -0.37, 37.03], [-7.83, 1.84, 37.03], [-2.93, 6.37, 36.03], [-10.19, 1.71, 36.02], [-3.04, 3.49, 35.92], [-1.02, 2.33, 35.04], [-5.06, 4.67, 35.03], [-2.4, 4.6, 33.67], [-3.67, 2.41, 33.62], [-3.7, 6.84, 33.66], [-9.41, 1.27, 33.66], [-5.05, 4.58, 32.25], [-1.1, 2.31, 32.25], [-3.04, 3.51, 31.27], [-10.18, 1.68, 31.32], [-2.97, 6.37, 31.33]], "largest_force_eV_per_A": 0.057}, "notes_on_the_results": {"warnings": ["The joined cell has rearranged, moving an atom of Se in SnSe₂ by 1.8 Å, and another search could end elsewhere.", "The crystals have begun to react or mix, and the values include that. These atoms have lost at least half of their shortest bonds to their own crystal, and are bonded to the other: 4 Se of SnSe₂ (from Sn to W) and 2 Se of SnSe₂ (from Sn to Si)."]}, "run_times": ["structure search with the learned potential PET-MAD and D3 (192 atoms): 519 s on 16 vCPUs (AMD EPYC).", "r²SCAN+rVV10 potentials and edges of a bulk crystal in our DFT code (3 atoms): 5 s on 16 vCPUs (Intel Xeon).", "HSE06 band edges of a bulk crystal in our DFT code (3 atoms): 6 s on 16 vCPUs (AMD EPYC).", "r²SCAN+rVV10 relaxation of a slab in our DFT code, 5 runs (96 to 192 atoms): 48 to 1,518 s each on 16 vCPUs (AMD EPYC, Intel Xeon).", "r²SCAN+rVV10 single point of a slab in our DFT code, 2 runs (192 atoms): 400 to 633 s each on 60 vCPUs (Intel Xeon).", "r²SCAN+rVV10 single point of a slab in our DFT code, 3 runs (96 atoms): 127 to 228 s each on 16 vCPUs (Intel Xeon)."]}